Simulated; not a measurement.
{"formula": "La8S", "space_group": "P-62m", "property": "plasma frequency and Fermi velocity", "method": {"name": "r²SCAN", "program": "The DFT code and BoltzTraP2 26.3.1", "known_error": "In our tests on 28 metals, its plasma frequencies missed the measured ones by 13% in the median and were mostly too high, most of all in the magnets Fe and FeSn, at 1.7 and 2.6 times the measured."}, "notes": ["BoltzTraP2 interpolated the bands from 520 irreducible k-points. The sums over the Fermi surface are at 300 K, without spin–orbit coupling. The plasma frequency is Drude's, unscreened. All electrons are taken to have one mean free path λ, which isn't calculated. Correlations that make electrons heavier are left out.", "These are the figures of the magnetic order that is given, and can change much with that order."], "caution": "The crystal's structure or ground state is in some doubt; see the notes after the results.", "values": {"plasma_frequency_eV": 1.5, "rms_fermi_velocity_1e5_m_per_s": 1.62, "resistivity_times_mean_free_path_1e-16_ohm_m2": 39.9, "lowest_plasma_frequency_eV": 1.21, "highest_plasma_frequency_eV": 1.95, "resistivity_times_mean_free_path_along_best_axis_1e-16_ohm_m2": 25.3, "resistivity_times_mean_free_path_along_worst_axis_1e-16_ohm_m2": 56.1}, "structure": {"cell": {"a": 9.658, "c": 3.897}, "sites": [["La", "2c", "1/3", "2/3", 0], ["La", "3f", 0.2389, 0, 0], ["La", "3g", 0.611, 0, 0.5], ["S", "1b", 0, 0, 0.5]], "relaxed_in": "r²SCAN", "starting_structure": "a guess, made by putting other elements into a known structure and scaling its cell"}, "ground_state": {"method": "r²SCAN", "program": "dft", "energy_above_hull_meV_per_atom": 81, "magnetic_order": "antiferromagnetic"}, "notes_on_the_results": {"notes": ["The plasma frequency is 1.21 eV in the ab plane and 1.95 along c, with a root mean square of 1.50. On their own k-mesh, these sums have 1.14 states per eV and atom at the Fermi level.", "The resistivity times λ is 56.1 × 10⁻¹⁶ Ω m² in the ab plane and 25.3 along c, with a harmonic mean of 39.9.", "The remaining notes are on the crystal's structure and ground state.", "Only some starts reach its moments, and DFT often gives such a metal moments that the real one lacks, so this one's may not be real."]}, "run_times": {"this_property": ["r²SCAN single point with band energies, 9 runs (18 atoms, 175 k-points, spin-polarised): from 80 s (bands at 20 k-points) to 5.4 min (bands at 320 k-points) on 16 vCPUs (AMD EPYC), summing to 34 min.", "BoltzTraP2, band interpolation and Boltzmann transport, 5 runs (18 atoms, 28 bands): from 4 s (20 irreducible k-points) to 13 s (520 irreducible k-points) on 4 vCPUs (AMD EPYC), summing to 34 s.", "Together these used 9.2 vCPU-hours."]}}